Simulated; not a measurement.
{"formula": "K2Zn5P4", "space_group": "Cmcm", "property": "band gap", "method": {"name": "HSE06, without phonons or spin–orbit coupling, but for the values that name the coupling", "program": "dft", "known_error": "In our tests on 150 semiconductors to which it gave 1 to 4 eV, HSE06 missed the measured gap by 0.3 eV on average, and was up to about 1 eV too narrow in ionic ones."}, "notes": ["HSE06's band edges were sought on its k-mesh, at points where the ground state's bands lie at or near their edges, and where its own levels pointed to a narrower gap. So a place that symmetry doesn't fix is usually taken from those bands, and is only rough.", "Coordinates of k are in the reciprocal axes of the conventional cell."], "values": {"band_gap_eV": 1.67, "gap_type": "indirect", "valence_top_at": "near k = (0, 0, 0.33)", "conduction_bottom_at": "near k = (1, 0.3, 0)", "least_direct_gap_eV": 2.08, "least_direct_gap_at": "near k = (0, 0, 0.33)", "band_gap_with_spin_orbit_eV": 1.66}, "structure": {"cell": {"a": 11.178, "b": 6.822, "c": 11.243}, "sites": [["K", "8e", 0.2135, 0, 0], ["Zn", "4c", 0, 0.012, 0.25], ["Zn", "8f", 0, 0.3431, 0.6065], ["Zn", "8g", 0.1461, 0.3857, 0.25], ["P", "8f", 0, 0.2807, 0.0998], ["P", "8g", 0.1565, 0.7587, 0.25]], "relaxed_in": "r²SCAN", "starting_structure": "a guess, made by putting other elements into another crystal's structure, and relaxing or resizing it with learned potentials"}, "ground_state": {"method": "r²SCAN", "program": "dft", "energy_above_hull_meV_per_atom": 0, "band_gap_eV": 1.13, "magnetic_order": "none"}, "notes_on_the_results": {"notes": ["The gap with spin–orbit coupling is HSE06's, less the 0.01 eV that the coupling takes from the gap in r²SCAN on this structure."]}, "run_times": {"this_property": ["HSE06 single point with band energies (22 atoms, 32 k-points, bands at 3 k-points): 68 s on 16 vCPUs (Intel Xeon).", "r²SCAN+SOC single point with band energies (22 atoms, 24 k-points, with a search for the band edges over many further k-points): 47 s on 16 vCPUs (Intel Xeon).", "Together these used 31 vCPU-minutes.", "Of these, the runs added for a study of the band edges with spin–orbit coupling (methods run: r²SCAN+SOC) used 13 vCPU-minutes.", "A calculation may also rest on runs that weren't added for it."]}}